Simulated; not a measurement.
{"formula": "Sr2CuReN4", "space_group": "P2_1/m", "property": "effective masses", "method": {"name": "r²SCAN without spin–orbit coupling or phonons, as the bare bands' conductivity masses, averaged over each edge's carriers at 300 K", "program": "The DFT code and BoltzTraP2 26.3.1"}, "notes": ["A carrier's mass is the harmonic mean over directions.", "The distance to the next band is the least at one k-point, among the states within 0.1 eV of the edge.", "Coordinates of k are in the reciprocal axes of the conventional cell."], "caution": "Some of these results are doubtful; see the notes after them.", "structure": {"cell": {"a": 6.254, "b": 5.833, "c": 7.124, "beta": 109.11}, "sites": [["Sr", "2e", 0.1844, 0.25, 0.4177], ["Sr", "2e", 0.2683, 0.25, 0.9412], ["Cu", "2e", 0.6625, 0.25, 0.3762], ["Re", "2e", 0.7179, 0.25, 0.7964], ["N", "2e", 0.8964, 0.25, 0.0513], ["N", "2e", 0.9001, 0.25, 0.6319], ["N", "4f", 0.4674, 0.5031, 0.2497]], "relaxed_in": "r²SCAN", "starting_structure": "a guess, made by putting other elements into another crystal's structure, and relaxing or resizing it with learned potentials"}, "values": {"electron_mass_mₑ": 0.59, "electron_masses_by_direction_mₑ": {"at 2° from c": 0.36, "along b": 0.5, "at 2° from the normal to the bc plane": 3.8}, "electron_density_of_states_mass_mₑ": 0.92, "effective_density_of_conduction_states_at_300_K_per_cm3": 2.2e+19, "conduction_bottom_at": "Γ", "distance_to_the_next_conduction_band_eV": 1.11, "hole_mass_mₑ": 2.8, "hole_masses_by_direction_mₑ": {"at 2° from [101]": 1.4, "along b": 3.2, "at 10° from [10−1]": 40}, "hole_density_of_states_mass_mₑ": 4.5, "effective_density_of_valence_states_at_300_K_per_cm3": 2.4e+20, "valence_top_at": "zone-boundary point k = (0.5, 0, 0)", "distance_to_the_next_valence_band_eV": 0.34}, "ground_state": {"method": "r²SCAN", "program": "dft", "energy_above_hull_meV_per_atom": 0, "magnetic_order": "none"}, "notes_on_the_results": {"notes": ["The gap of these bands, 0.97 eV, is well under HSE06's with spin–orbit coupling, 1.79, so their edges may be other states than the real ones, or have other shapes.", "The remaining notes are on the crystal's structure and ground state.", "At its size, the gap in r²SCAN is typically 20 to 40% too narrow, by our tests, and can be under half the real one."], "on_the_method": {"known_error": "These bands' gap is far from HSE06's, which our tests don't cover, and a light band's mass can then be off by a factor of two or more."}}, "run_times": {"this_property": ["r²SCAN single point with band energies, 6 runs (16 atoms, 96 k-points): from 13 s (bands at 70 k-points) to 24 s (bands at 320 k-points) on 16 vCPUs (Intel Xeon), summing to 1.9 min.", "BoltzTraP2, band interpolation and Boltzmann transport (16 atoms, 5 bands, 619 irreducible k-points): 46 s on 4 vCPUs (Intel Xeon).", "Together these used 34 vCPU-minutes."]}}